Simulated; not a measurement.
{"series": "Thermal ALD on Al₃Ta(110) with AlH3(N(CH3)3)", "what_changes": "the metal's precursor", "about": "These values are gathered from the members' own records, and the series may have further members that aren't given here. A pair of members is compared in the methods that have both. The methods disagree on it if two put it in opposite orders, each by more than any stated margin, and it's otherwise too close to tell if one is within that margin. Signs are counted likewise. A percentage is null where the mean size is within the margin. Agreement between methods doesn't show that they're right.", "quantities": [{"quantity": "the lowest temperature at which the film grows, limited or not, in K", "methods_and_checks": ["Our own mean-field simulations of thermal ALD on one face of the film, every 25 °C from 50 to 650 °C, with rate constants from plane-wave DFT: rev-vdW-DF2's structures and vibrations, and each functional's single points. Doses are 10 Pa of the precursor for 2 s and 100 Pa of each co-reactant for 10 s. optB88-vdW is close kin to rev-vdW-DF2, and RPBE has no dispersion, which can give a molecule a false barrier to landing. The model has only the film's own surface and buries free carbon only where a quantity says so, so it can miss the decomposition that ends a real window. It assumes that by-products never return, so that an uphill cycle can run, that a dose of Si or B limits itself, and that just one layer of a compound film can react in a cycle, and mixes freely. It also assumes that H and a co-reactant's own species don't crowd the precursor's, though in DFT's layers they do. Many windows rest on that, so a note gives rev-vdW-DF2's value with shared crowding where it differs. Each cycle has its own list of steps, whose choice can change a carbon-bearing precursor's growth hundreds of times, and decide whether there is any. A full layer can jam, since a step's products need their whole size in it, which can give a false lack of growth. Growth can be very sensitive to those sizes: making one residue 7% smaller cut one cycle's a hundredfold, and giving fragments that differ only in H their own sizes, in place of one, moved some onsets by over 200 K, in several functionals alike. Growth counts as the film's where it's near its composition, the precursor doesn't go on depositing with its residues, and no one foreign solid stays favoured, with over one atom a nm² of its foreign elements on the face, through all the doses (in unlimited growth, the precursor's) of the last cycle, or of most of the last ones where they swing. One usually is after some dose, so a real film may be impure. Growth doesn't count as self-limited where a longer dose of the precursor, or of a co-reactant with Al or Zn, was found to raise the deposit steeply, to several layers. All four functionals put every checked deposition from a halide, a carbonyl or RuO4 too far uphill, by about half of its enthalpy's mean size, so a lack of growth, or etching, may be false even where they agree. This model missed our pass mark against published processes (70% of each outcome right, and temperatures within 50 K, better than guessing their median and 75% in order). So did an earlier version, whose cases guided its changes. It ran at its own doses, on flat faces, and is fitted to no case, but wasn't built blind to any. Growth counted, self-limited or not, at any temperature that the paper tried, unless one foreign solid stayed favoured. The figures are rev-vdW-DF2's. Its new cases are too few for a pass. Of 6 processes that grew the metal, it grew it in 3, but all of those are just old cases with one more dose. In 6 that grew an oxide or a nitride, it grew no metal, but nothing else either. For 7 precursors, its temperatures of decomposition were a mean 219 K from the published ones (42% of the absolute temperature; +162 K with its sign), or 120 K (23%; +40 K) if their carbon can become graphite, against 85 K for guessing their median. Many of the published ones are only upper bounds, and one is disputed. On the old cases, which are no test of the changes, it grew the metal in 19 of the 24 that did (RPBE in 4, and rev-vdW-DF2 in 2 if every adsorbate crowds every other), and wrongly in 3 of the 11 that didn't. It was off by 78 K (16%; +58 K) in 18 lowest reported temperatures of growth, against 47 K for guessing, and by 267 K (50%; +255 K) in 8 of decomposition, or 126 K (24%; +37 K) with graphite, against 86 K. Temperatures outside 50 to 650 °C count as those ends, and without graphite 9 of the 15 precursors didn't decompose below 650 °C. Most of the processes that grew the metal burn the ligands of Ru, Rh or Ir, and none confirms the model's growth from a chloride, or of a silicide or an aluminide. The model also missed our pass mark on published processes for Co, Cu, Ni, Pt, W and four nitrides, with no silicide or aluminide among them. They were listed beforehand, but the model was then changed after runs on closely related cycles, and a few weren't calculated. In rev-vdW-DF2 it grew the metal in 13 of 15 that did (7 if every adsorbate crowds every other, and 4 in RPBE), though two of those were only a Cu precursor's own decomposition. The count stayed at 13 until more of nitrogen's steps were added, which made it 14, but that came after these results had been seen, so the gain is no test. It grew the metal in just 2 of 12 more that had been set aside as poorer tests. It grew a conducting nitride in 2 of 10 that did, and only from 450 °C. Of 28 that gave an oxide, another nitride or nothing, it wrongly grew the conductor in 11 (4 with that crowding), and nothing in 14. With O₂ or O₃ as the only co-reactant, all 12 processes of Co, Cu, Ni and W really gave oxides, but it gave the metal in 7. It was off by a mean 122 K (23% of the absolute temperature; +89 K with its sign) in 11 lowest reported temperatures of growth, most of all on the nitrides, against 79 K for guessing their median. In 11 temperatures of decomposition, many only bounds and none on Cu or Ni, it was off by 264 K (51%; +264 K), or 135 K (26%; +84 K) with graphite, against 66 K. Those figures count as 650 °C the 2 that didn't grow below that, and the 7 that didn't decompose (1 with graphite)."], "members": [{"member": "Ta((CH3)3CN)(N(CH3)2)3", "note": "None up to 923 K in rev-vdW-DF2, r²SCAN+rVV10, optB88-vdW and RPBE. Any metal from the precursor by itself grows at this compound face's rates, though it would soon cover the face, so such growth may be false. The precursor's carbon has no sink in the model's main runs, so any that stays shuts the face, and limits the growth by assumption. A lack of deposition by the precursor alone, or a window's upper end, is therefore no sign that it's stable. In the other limit, if its carbon can also become graphite with no barrier, which may be too easy, the precursor alone first goes on depositing at 350 °C in rev-vdW-DF2. Only bare C atoms and chains become graphite, so any other fragments can jam the face, and delay that by over 100 K. No calculated solid limits how fast AlH3 can leave, so that volatility is assumed. Near or below the simulated amounts of H*, DFT's layers rebuild the face or react, so their saturation is unsure, and a real face may go on reacting."}, {"member": "Ta(CH3)3Cl2", "note": "None up to 923 K in rev-vdW-DF2, r²SCAN+rVV10, optB88-vdW and RPBE. The cycles already deposit from 423 K in optB88-vdW (solid C), and only the favouring of that solid keeps this from counting. How much of it would form wasn't calculated. Any metal from the precursor by itself grows at this compound face's rates, though it would soon cover the face, so such growth may be false. The precursor's carbon has no sink in the model's main runs, so any that stays shuts the face, and limits the growth by assumption. A lack of deposition by the precursor alone, or a window's upper end, is therefore no sign that it's stable. In the other limit, if its carbon can also become graphite with no barrier, which may be too easy, the precursor alone first goes on depositing at 350 °C in rev-vdW-DF2. Only bare C atoms and chains become graphite, so any other fragments can jam the face, and delay that by over 100 K. No calculated solid limits how fast AlHCl2, AlH2Cl and AlH3 can leave, so that volatility is assumed. In rev-vdW-DF2 at 250 to 400 °C a dose converts or removes nearly all of the main solid in the one layer within reach, so with a deeper reach it might go on."}, {"member": "Ta(CH3O)5", "note": "None up to 923 K in rev-vdW-DF2, r²SCAN+rVV10, optB88-vdW and RPBE. With shared crowding, 423 K. The cycles already deposit from 398 K in optB88-vdW (solid Al2O3), and only the favouring of that solid keeps this from counting. How much of it would form wasn't calculated. The precursor's carbon has no sink in the model's main runs, so any that stays shuts the face, and limits the growth by assumption. A lack of deposition by the precursor alone, or a window's upper end, is therefore no sign that it's stable. In the other limit, if its carbon can also become graphite with no barrier, which may be too easy, the precursor alone still stops up to 650 °C in rev-vdW-DF2. Other residues, or fragments that don't reach bare C, can still shut the face, so that is no sign of stability either. No calculated solid limits how fast AlH3 can leave, so that volatility is assumed. Near or below the simulated amounts of H* and O*, DFT's layers rebuild the face or react, so their saturation is unsure, and a real face may go on reacting."}, {"member": "Ta(N(CH3)2)5", "note": "None up to 923 K in rev-vdW-DF2, r²SCAN+rVV10, optB88-vdW and RPBE. Any metal from the precursor by itself grows at this compound face's rates, though it would soon cover the face, so such growth may be false. The precursor's carbon has no sink in the model's main runs, so any that stays shuts the face, and limits the growth by assumption. A lack of deposition by the precursor alone, or a window's upper end, is therefore no sign that it's stable. In the other limit, if its carbon can also become graphite with no barrier, which may be too easy, the precursor alone still stops up to 650 °C in rev-vdW-DF2. Other residues, or fragments that don't reach bare C, can still shut the face, so that is no sign of stability either. Near or below the simulated amounts of H*, DFT's layers rebuild the face or react, so their saturation is unsure, and a real face may go on reacting."}, {"member": "TaBr5", "note": "None up to 923 K in r²SCAN+rVV10. With shared crowding, 473 K. No calculated solid limits how fast AlH3, AlH2Br and AlHBr2 can leave, so that volatility is assumed. TaBr4 leaves as fast as its vapour pressure in the model allows at 125 to 175 °C in rev-vdW-DF2; 125 to 200 °C in r²SCAN+rVV10; 175 to 250 °C in optB88-vdW. That rate is an upper bound, and the pressure can be several powers of ten off, so any etching, onset or end of growth there is unsure. In rev-vdW-DF2 at 150 to 400 °C a dose converts or removes nearly all of the main solid in the one layer within reach, so with a deeper reach it might go on. Near or below the simulated amounts of Br* and H*, DFT's layers rebuild the face or react, so their saturation is unsure, and a real face may go on reacting.", "rev-vdW-DF2": 398.0, "optB88-vdW": 398.0, "RPBE": 373.0}, {"member": "TaCl5", "note": "None up to 923 K in rev-vdW-DF2 and r²SCAN+rVV10. With shared crowding, 473 K. No calculated solid limits how fast AlHCl2, AlH3 and AlH2Cl can leave, so that volatility is assumed. TaCl4 leaves as fast as its vapour pressure in the model allows at 125 to 150 °C in rev-vdW-DF2; 125 to 175 °C in r²SCAN+rVV10; 150 to 225 °C in optB88-vdW. That rate is an upper bound, and the pressure can be several powers of ten off, so any etching, onset or end of growth there is unsure. Whether the film grows up to 400 °C in rev-vdW-DF2 is reversed if a metal atom can join or leave the film with one halogen, as at a kink. In rev-vdW-DF2 at 150 to 400 °C a dose converts or removes nearly all of the main solid in the one layer within reach, so with a deeper reach it might go on. Near or below the simulated amounts of Cl* and H*, DFT's layers rebuild the face or react, so their saturation is unsure, and a real face may go on reacting.", "optB88-vdW": 398.0, "RPBE": 373.0}, {"member": "TaCp(CO)4", "note": "None up to 923 K in rev-vdW-DF2, r²SCAN+rVV10, optB88-vdW and RPBE. The precursor's carbon has no sink in the model's main runs, so any that stays shuts the face, and limits the growth by assumption. A lack of deposition by the precursor alone, or a window's upper end, is therefore no sign that it's stable. In the other limit, if its carbon can also become graphite with no barrier, which may be too easy, the precursor alone first goes on depositing at 550 °C in rev-vdW-DF2. Only bare C atoms and chains become graphite, so any other fragments can jam the face, and delay that by over 100 K. Near or below the simulated amounts of H*, DFT's layers rebuild the face or react, so their saturation is unsure, and a real face may go on reacting."}, {"member": "TaF5", "note": "None up to 923 K in rev-vdW-DF2, r²SCAN+rVV10 and optB88-vdW. The cycles already deposit from 373 K in optB88-vdW (solid AlF3), and only the favouring of that solid keeps this from counting. How much of it would form wasn't calculated. No calculated solid limits how fast AlHF2 can leave, so that volatility is assumed. AlF or AlF3 or TaF4 leaves as fast as its vapour pressure in the model allows at 275 to 475 °C in rev-vdW-DF2; 300 and 425 to 625 °C in r²SCAN+rVV10; 275 to 375 and 425 to 525 °C in optB88-vdW; 175 to 225 °C in RPBE. That rate is an upper bound, and the pressure can be several powers of ten off, so any etching, onset or end of growth there is unsure. At 275 °C in optB88-vdW the cycles don't settle, but swing, and their mean is given. Such swings need the model's uniform layer, and may not be real. In rev-vdW-DF2 at 175 to 225 and 350 to 400 °C a dose converts or removes nearly all of the main solid in the one layer within reach, so with a deeper reach it might go on.", "RPBE": 373.0}, {"member": "TaI5", "note": "None up to 923 K in rev-vdW-DF2, r²SCAN+rVV10 and optB88-vdW. With shared crowding, 423 K. Any metal from the precursor by itself grows at this compound face's rates, though it would soon cover the face, so such growth may be false. No calculated solid limits how fast AlH3, AlH2I and AlHI2 can leave, so that volatility is assumed. TaI4 leaves as fast as its vapour pressure in the model allows at 150 to 225 °C in rev-vdW-DF2; 125 to 150 °C in r²SCAN+rVV10; 200 to 275 °C in optB88-vdW. That rate is an upper bound, and the pressure can be several powers of ten off, so any etching, onset or end of growth there is unsure. In rev-vdW-DF2 TaI5's dose is over 10,000 times its vapour pressure at 50 °C, so it would probably just condense there. The model doesn't let it, so any growth there may be false. Whether the film grows up to 400 °C in rev-vdW-DF2 is reversed if a metal atom can join or leave the film with one halogen, as at a kink. In rev-vdW-DF2 at 225 to 400 °C a dose converts or removes nearly all of the main solid in the one layer within reach, so with a deeper reach it might go on. Near or below the simulated amounts of H*, DFT's layers rebuild the face or react, so their saturation is unsure, and a real face may go on reacting.", "RPBE": 398.0}], "agreement": {"margin": 25.0, "all methods but RPBE": {"on_each_member's_sign": {"agree": 1, "disagree": 0}, "on_each_pair's_order": {"agree": 0, "disagree": 0}}, "all methods": {"on_each_member's_sign": {"agree": 2, "disagree": 0}, "on_each_pair's_order": {"agree": 0, "disagree": 0, "too_close_to_tell": 1}}, "RPBE against optB88-vdW": {"on_each_member's_sign": {"agree": 2, "disagree": 0}, "on_each_pair's_order": {"agree": 0, "disagree": 0, "too_close_to_tell": 1}, "mean_difference": -25.0, "mean_absolute_difference_as_percent_of_the_mean_size": 6.3, "mean_absolute_difference_in_changes_between_members_as_percent_of_their_mean_size": null}}}, {"quantity": "the lowest temperature at which the precursor by itself goes on depositing its metal, or a carbide, nitride, oxide or phosphide of it, in K", "methods_and_checks": ["Our own mean-field simulations of thermal ALD on one face of the film, every 25 °C from 50 to 650 °C, with rate constants from plane-wave DFT: rev-vdW-DF2's structures and vibrations, and each functional's single points. Doses are 10 Pa of the precursor for 2 s and 100 Pa of each co-reactant for 10 s. optB88-vdW is close kin to rev-vdW-DF2, and RPBE has no dispersion, which can give a molecule a false barrier to landing. The model has only the film's own surface and buries free carbon only where a quantity says so, so it can miss the decomposition that ends a real window. It assumes that by-products never return, so that an uphill cycle can run, that a dose of Si or B limits itself, and that just one layer of a compound film can react in a cycle, and mixes freely. It also assumes that H and a co-reactant's own species don't crowd the precursor's, though in DFT's layers they do. Many windows rest on that, so a note gives rev-vdW-DF2's value with shared crowding where it differs. Each cycle has its own list of steps, whose choice can change a carbon-bearing precursor's growth hundreds of times, and decide whether there is any. A full layer can jam, since a step's products need their whole size in it, which can give a false lack of growth. Growth can be very sensitive to those sizes: making one residue 7% smaller cut one cycle's a hundredfold, and giving fragments that differ only in H their own sizes, in place of one, moved some onsets by over 200 K, in several functionals alike. Growth counts as the film's where it's near its composition, the precursor doesn't go on depositing with its residues, and no one foreign solid stays favoured, with over one atom a nm² of its foreign elements on the face, through all the doses (in unlimited growth, the precursor's) of the last cycle, or of most of the last ones where they swing. One usually is after some dose, so a real film may be impure. Growth doesn't count as self-limited where a longer dose of the precursor, or of a co-reactant with Al or Zn, was found to raise the deposit steeply, to several layers. All four functionals put every checked deposition from a halide, a carbonyl or RuO4 too far uphill, by about half of its enthalpy's mean size, so a lack of growth, or etching, may be false even where they agree. This model missed our pass mark against published processes (70% of each outcome right, and temperatures within 50 K, better than guessing their median and 75% in order). So did an earlier version, whose cases guided its changes. It ran at its own doses, on flat faces, and is fitted to no case, but wasn't built blind to any. Growth counted, self-limited or not, at any temperature that the paper tried, unless one foreign solid stayed favoured. The figures are rev-vdW-DF2's. Its new cases are too few for a pass. Of 6 processes that grew the metal, it grew it in 3, but all of those are just old cases with one more dose. In 6 that grew an oxide or a nitride, it grew no metal, but nothing else either. For 7 precursors, its temperatures of decomposition were a mean 219 K from the published ones (42% of the absolute temperature; +162 K with its sign), or 120 K (23%; +40 K) if their carbon can become graphite, against 85 K for guessing their median. Many of the published ones are only upper bounds, and one is disputed. On the old cases, which are no test of the changes, it grew the metal in 19 of the 24 that did (RPBE in 4, and rev-vdW-DF2 in 2 if every adsorbate crowds every other), and wrongly in 3 of the 11 that didn't. It was off by 78 K (16%; +58 K) in 18 lowest reported temperatures of growth, against 47 K for guessing, and by 267 K (50%; +255 K) in 8 of decomposition, or 126 K (24%; +37 K) with graphite, against 86 K. Temperatures outside 50 to 650 °C count as those ends, and without graphite 9 of the 15 precursors didn't decompose below 650 °C. Most of the processes that grew the metal burn the ligands of Ru, Rh or Ir, and none confirms the model's growth from a chloride, or of a silicide or an aluminide. The model also missed our pass mark on published processes for Co, Cu, Ni, Pt, W and four nitrides, with no silicide or aluminide among them. They were listed beforehand, but the model was then changed after runs on closely related cycles, and a few weren't calculated. In rev-vdW-DF2 it grew the metal in 13 of 15 that did (7 if every adsorbate crowds every other, and 4 in RPBE), though two of those were only a Cu precursor's own decomposition. The count stayed at 13 until more of nitrogen's steps were added, which made it 14, but that came after these results had been seen, so the gain is no test. It grew the metal in just 2 of 12 more that had been set aside as poorer tests. It grew a conducting nitride in 2 of 10 that did, and only from 450 °C. Of 28 that gave an oxide, another nitride or nothing, it wrongly grew the conductor in 11 (4 with that crowding), and nothing in 14. With O₂ or O₃ as the only co-reactant, all 12 processes of Co, Cu, Ni and W really gave oxides, but it gave the metal in 7. It was off by a mean 122 K (23% of the absolute temperature; +89 K with its sign) in 11 lowest reported temperatures of growth, most of all on the nitrides, against 79 K for guessing their median. In 11 temperatures of decomposition, many only bounds and none on Cu or Ni, it was off by 264 K (51%; +264 K), or 135 K (26%; +84 K) with graphite, against 66 K. Those figures count as 650 °C the 2 that didn't grow below that, and the 7 that didn't decompose (1 with graphite)."], "members": [{"member": "Ta((CH3)3CN)(N(CH3)2)3", "note": "No temperature can be given in RPBE. Any metal from the precursor by itself grows at this compound face's rates, though it would soon cover the face, so such growth may be false. The precursor's carbon has no sink in the model's main runs, so any that stays shuts the face, and limits the growth by assumption. A lack of deposition by the precursor alone, or a window's upper end, is therefore no sign that it's stable. In the other limit, if its carbon can also become graphite with no barrier, which may be too easy, the precursor alone first goes on depositing at 350 °C in rev-vdW-DF2. Only bare C atoms and chains become graphite, so any other fragments can jam the face, and delay that by over 100 K. Near or below the simulated amounts of H*, DFT's layers rebuild the face or react, so their saturation is unsure, and a real face may go on reacting.", "rev-vdW-DF2": 623.0, "r²SCAN+rVV10": 923.0, "optB88-vdW": 648.0}, {"member": "Ta(CH3)3Cl2", "note": "No temperature can be given in RPBE. With shared crowding, 648 K. Any metal from the precursor by itself grows at this compound face's rates, though it would soon cover the face, so such growth may be false. The precursor's carbon has no sink in the model's main runs, so any that stays shuts the face, and limits the growth by assumption. A lack of deposition by the precursor alone, or a window's upper end, is therefore no sign that it's stable. In the other limit, if its carbon can also become graphite with no barrier, which may be too easy, the precursor alone first goes on depositing at 350 °C in rev-vdW-DF2. Only bare C atoms and chains become graphite, so any other fragments can jam the face, and delay that by over 100 K.", "rev-vdW-DF2": 623.0, "r²SCAN+rVV10": 873.0, "optB88-vdW": 623.0}, {"member": "Ta(CH3O)5", "note": "No temperature can be given in rev-vdW-DF2, r²SCAN+rVV10, optB88-vdW and RPBE. The precursor's carbon has no sink in the model's main runs, so any that stays shuts the face, and limits the growth by assumption. A lack of deposition by the precursor alone, or a window's upper end, is therefore no sign that it's stable. In the other limit, if its carbon can also become graphite with no barrier, which may be too easy, the precursor alone still stops up to 650 °C in rev-vdW-DF2. Other residues, or fragments that don't reach bare C, can still shut the face, so that is no sign of stability either. Near or below the simulated amounts of H* and O*, DFT's layers rebuild the face or react, so their saturation is unsure, and a real face may go on reacting."}, {"member": "Ta(N(CH3)2)5", "note": "No temperature can be given in rev-vdW-DF2, r²SCAN+rVV10 and RPBE. Any metal from the precursor by itself grows at this compound face's rates, though it would soon cover the face, so such growth may be false. The precursor's carbon has no sink in the model's main runs, so any that stays shuts the face, and limits the growth by assumption. A lack of deposition by the precursor alone, or a window's upper end, is therefore no sign that it's stable. In the other limit, if its carbon can also become graphite with no barrier, which may be too easy, the precursor alone still stops up to 650 °C in rev-vdW-DF2. Other residues, or fragments that don't reach bare C, can still shut the face, so that is no sign of stability either. Near or below the simulated amounts of H*, DFT's layers rebuild the face or react, so their saturation is unsure, and a real face may go on reacting.", "optB88-vdW": 748.0}, {"member": "TaBr5", "note": "None up to 923 K in rev-vdW-DF2, r²SCAN+rVV10, optB88-vdW and RPBE. TaBr4 leaves as fast as its vapour pressure in the model allows at 125 °C in rev-vdW-DF2; 125 °C in r²SCAN+rVV10; 175 °C in optB88-vdW. That rate is an upper bound, and the pressure can be several powers of ten off, so any etching, onset or end of growth there is unsure. Near or below the simulated amounts of Br*, DFT's layers rebuild the face or react, so their saturation is unsure, and a real face may go on reacting."}, {"member": "TaCl5", "note": "None up to 923 K in rev-vdW-DF2, r²SCAN+rVV10, optB88-vdW and RPBE. TaCl4 leaves as fast as its vapour pressure in the model allows at 150 °C in optB88-vdW. That rate is an upper bound, and the pressure can be several powers of ten off, so any etching, onset or end of growth there is unsure. Near or below the simulated amounts of Cl*, DFT's layers rebuild the face or react, so their saturation is unsure, and a real face may go on reacting."}, {"member": "TaCp(CO)4", "note": "No temperature can be given in rev-vdW-DF2, r²SCAN+rVV10, optB88-vdW and RPBE. The precursor's carbon has no sink in the model's main runs, so any that stays shuts the face, and limits the growth by assumption. A lack of deposition by the precursor alone, or a window's upper end, is therefore no sign that it's stable. In the other limit, if its carbon can also become graphite with no barrier, which may be too easy, the precursor alone first goes on depositing at 550 °C in rev-vdW-DF2. Only bare C atoms and chains become graphite, so any other fragments can jam the face, and delay that by over 100 K. Near or below the simulated amounts of H*, DFT's layers rebuild the face or react, so their saturation is unsure, and a real face may go on reacting."}, {"member": "TaF5", "note": "None up to 923 K in rev-vdW-DF2, r²SCAN+rVV10, optB88-vdW and RPBE. AlF or AlF3 leaves as fast as its vapour pressure in the model allows at 375 °C in rev-vdW-DF2; 425 to 450 and 500 °C in r²SCAN+rVV10; 425 °C in optB88-vdW. That rate is an upper bound, and the pressure can be several powers of ten off, so any etching, onset or end of growth there is unsure."}, {"member": "TaI5", "note": "None up to 923 K in rev-vdW-DF2, r²SCAN+rVV10 and optB88-vdW. Any metal from the precursor by itself grows at this compound face's rates, though it would soon cover the face, so such growth may be false. TaI4 leaves as fast as its vapour pressure in the model allows at 150 °C in rev-vdW-DF2; 125 to 150 °C in r²SCAN+rVV10; 200 to 250 °C in optB88-vdW. That rate is an upper bound, and the pressure can be several powers of ten off, so any etching, onset or end of growth there is unsure. In rev-vdW-DF2 TaI5's dose is over 10,000 times its vapour pressure at 50 °C, so it would probably just condense there. The model doesn't let it, so any growth there may be false.", "RPBE": 748.0}], "agreement": {"margin": 25.0, "all methods but RPBE": {"on_each_member's_sign": {"agree": 2, "disagree": 0}, "on_each_pair's_order": {"agree": 0, "disagree": 0, "too_close_to_tell": 1}}, "all methods": {"on_each_member's_sign": {"agree": 2, "disagree": 0}, "on_each_pair's_order": {"agree": 0, "disagree": 0, "too_close_to_tell": 1}}, "rev-vdW-DF2 against optB88-vdW": {"on_each_member's_sign": {"agree": 2, "disagree": 0}, "on_each_pair's_order": {"agree": 0, "disagree": 0, "too_close_to_tell": 1}, "mean_difference": -12.5, "mean_absolute_difference_as_percent_of_the_mean_size": 2.0, "mean_absolute_difference_in_changes_between_members_as_percent_of_their_mean_size": null}, "r²SCAN+rVV10 against optB88-vdW": {"on_each_member's_sign": {"agree": 2, "disagree": 0}, "on_each_pair's_order": {"agree": 0, "disagree": 0, "too_close_to_tell": 1}, "mean_difference": 262.0, "mean_absolute_difference_as_percent_of_the_mean_size": 41.3, "mean_absolute_difference_in_changes_between_members_as_percent_of_their_mean_size": null}}}, {"quantity": "the lowest temperature at which one dose of the precursor by itself leaves a C atom a nm² in broken ligands, in K", "methods_and_checks": ["Our own mean-field simulations of thermal ALD on one face of the film, every 25 °C from 50 to 650 °C, with rate constants from plane-wave DFT: rev-vdW-DF2's structures and vibrations, and each functional's single points. Doses are 10 Pa of the precursor for 2 s and 100 Pa of each co-reactant for 10 s. optB88-vdW is close kin to rev-vdW-DF2, and RPBE has no dispersion, which can give a molecule a false barrier to landing. The model has only the film's own surface and buries free carbon only where a quantity says so, so it can miss the decomposition that ends a real window. It assumes that by-products never return, so that an uphill cycle can run, that a dose of Si or B limits itself, and that just one layer of a compound film can react in a cycle, and mixes freely. It also assumes that H and a co-reactant's own species don't crowd the precursor's, though in DFT's layers they do. Many windows rest on that, so a note gives rev-vdW-DF2's value with shared crowding where it differs. Each cycle has its own list of steps, whose choice can change a carbon-bearing precursor's growth hundreds of times, and decide whether there is any. A full layer can jam, since a step's products need their whole size in it, which can give a false lack of growth. Growth can be very sensitive to those sizes: making one residue 7% smaller cut one cycle's a hundredfold, and giving fragments that differ only in H their own sizes, in place of one, moved some onsets by over 200 K, in several functionals alike. Growth counts as the film's where it's near its composition, the precursor doesn't go on depositing with its residues, and no one foreign solid stays favoured, with over one atom a nm² of its foreign elements on the face, through all the doses (in unlimited growth, the precursor's) of the last cycle, or of most of the last ones where they swing. One usually is after some dose, so a real film may be impure. Growth doesn't count as self-limited where a longer dose of the precursor, or of a co-reactant with Al or Zn, was found to raise the deposit steeply, to several layers. All four functionals put every checked deposition from a halide, a carbonyl or RuO4 too far uphill, by about half of its enthalpy's mean size, so a lack of growth, or etching, may be false even where they agree. This model missed our pass mark against published processes (70% of each outcome right, and temperatures within 50 K, better than guessing their median and 75% in order). So did an earlier version, whose cases guided its changes. It ran at its own doses, on flat faces, and is fitted to no case, but wasn't built blind to any. Growth counted, self-limited or not, at any temperature that the paper tried, unless one foreign solid stayed favoured. The figures are rev-vdW-DF2's. Its new cases are too few for a pass. Of 6 processes that grew the metal, it grew it in 3, but all of those are just old cases with one more dose. In 6 that grew an oxide or a nitride, it grew no metal, but nothing else either. For 7 precursors, its temperatures of decomposition were a mean 219 K from the published ones (42% of the absolute temperature; +162 K with its sign), or 120 K (23%; +40 K) if their carbon can become graphite, against 85 K for guessing their median. Many of the published ones are only upper bounds, and one is disputed. On the old cases, which are no test of the changes, it grew the metal in 19 of the 24 that did (RPBE in 4, and rev-vdW-DF2 in 2 if every adsorbate crowds every other), and wrongly in 3 of the 11 that didn't. It was off by 78 K (16%; +58 K) in 18 lowest reported temperatures of growth, against 47 K for guessing, and by 267 K (50%; +255 K) in 8 of decomposition, or 126 K (24%; +37 K) with graphite, against 86 K. Temperatures outside 50 to 650 °C count as those ends, and without graphite 9 of the 15 precursors didn't decompose below 650 °C. Most of the processes that grew the metal burn the ligands of Ru, Rh or Ir, and none confirms the model's growth from a chloride, or of a silicide or an aluminide. The model also missed our pass mark on published processes for Co, Cu, Ni, Pt, W and four nitrides, with no silicide or aluminide among them. They were listed beforehand, but the model was then changed after runs on closely related cycles, and a few weren't calculated. In rev-vdW-DF2 it grew the metal in 13 of 15 that did (7 if every adsorbate crowds every other, and 4 in RPBE), though two of those were only a Cu precursor's own decomposition. The count stayed at 13 until more of nitrogen's steps were added, which made it 14, but that came after these results had been seen, so the gain is no test. It grew the metal in just 2 of 12 more that had been set aside as poorer tests. It grew a conducting nitride in 2 of 10 that did, and only from 450 °C. Of 28 that gave an oxide, another nitride or nothing, it wrongly grew the conductor in 11 (4 with that crowding), and nothing in 14. With O₂ or O₃ as the only co-reactant, all 12 processes of Co, Cu, Ni and W really gave oxides, but it gave the metal in 7. It was off by a mean 122 K (23% of the absolute temperature; +89 K with its sign) in 11 lowest reported temperatures of growth, most of all on the nitrides, against 79 K for guessing their median. In 11 temperatures of decomposition, many only bounds and none on Cu or Ni, it was off by 264 K (51%; +264 K), or 135 K (26%; +84 K) with graphite, against 66 K. Those figures count as 650 °C the 2 that didn't grow below that, and the 7 that didn't decompose (1 with graphite)."], "members": [{"member": "Ta((CH3)3CN)(N(CH3)2)3", "note": "None up to 923 K in RPBE. Any metal from the precursor by itself grows at this compound face's rates, though it would soon cover the face, so such growth may be false. The precursor's carbon has no sink in the model's main runs, so any that stays shuts the face, and limits the growth by assumption. A lack of deposition by the precursor alone, or a window's upper end, is therefore no sign that it's stable. In the other limit, if its carbon can also become graphite with no barrier, which may be too easy, the precursor alone first goes on depositing at 350 °C in rev-vdW-DF2. Only bare C atoms and chains become graphite, so any other fragments can jam the face, and delay that by over 100 K. Near or below the simulated amounts of H*, DFT's layers rebuild the face or react, so their saturation is unsure, and a real face may go on reacting.", "rev-vdW-DF2": 748.0, "optB88-vdW": 798.0}, {"member": "Ta(CH3)3Cl2", "note": "None up to 923 K in rev-vdW-DF2, r²SCAN+rVV10 and RPBE. Any metal from the precursor by itself grows at this compound face's rates, though it would soon cover the face, so such growth may be false. The precursor's carbon has no sink in the model's main runs, so any that stays shuts the face, and limits the growth by assumption. A lack of deposition by the precursor alone, or a window's upper end, is therefore no sign that it's stable. In the other limit, if its carbon can also become graphite with no barrier, which may be too easy, the precursor alone first goes on depositing at 350 °C in rev-vdW-DF2. Only bare C atoms and chains become graphite, so any other fragments can jam the face, and delay that by over 100 K."}, {"member": "Ta(CH3O)5", "note": "None up to 923 K in rev-vdW-DF2, r²SCAN+rVV10 and RPBE. The precursor's carbon has no sink in the model's main runs, so any that stays shuts the face, and limits the growth by assumption. A lack of deposition by the precursor alone, or a window's upper end, is therefore no sign that it's stable. In the other limit, if its carbon can also become graphite with no barrier, which may be too easy, the precursor alone still stops up to 650 °C in rev-vdW-DF2. Other residues, or fragments that don't reach bare C, can still shut the face, so that is no sign of stability either. Near or below the simulated amounts of H* and O*, DFT's layers rebuild the face or react, so their saturation is unsure, and a real face may go on reacting.", "optB88-vdW": 548.0}, {"member": "Ta(N(CH3)2)5", "note": "None up to 923 K in rev-vdW-DF2 and RPBE. Any metal from the precursor by itself grows at this compound face's rates, though it would soon cover the face, so such growth may be false. The precursor's carbon has no sink in the model's main runs, so any that stays shuts the face, and limits the growth by assumption. A lack of deposition by the precursor alone, or a window's upper end, is therefore no sign that it's stable. In the other limit, if its carbon can also become graphite with no barrier, which may be too easy, the precursor alone still stops up to 650 °C in rev-vdW-DF2. Other residues, or fragments that don't reach bare C, can still shut the face, so that is no sign of stability either. Near or below the simulated amounts of H*, DFT's layers rebuild the face or react, so their saturation is unsure, and a real face may go on reacting.", "optB88-vdW": 473.0}, {"member": "TaCp(CO)4", "note": "None up to 923 K in RPBE. The precursor's carbon has no sink in the model's main runs, so any that stays shuts the face, and limits the growth by assumption. A lack of deposition by the precursor alone, or a window's upper end, is therefore no sign that it's stable. In the other limit, if its carbon can also become graphite with no barrier, which may be too easy, the precursor alone first goes on depositing at 550 °C in rev-vdW-DF2. Only bare C atoms and chains become graphite, so any other fragments can jam the face, and delay that by over 100 K. Near or below the simulated amounts of H*, DFT's layers rebuild the face or react, so their saturation is unsure, and a real face may go on reacting.", "rev-vdW-DF2": 623.0, "optB88-vdW": 623.0}]}, {"quantity": "the lowest temperature at which the precursor by itself goes on depositing if its carbon can also become graphite with no barrier, in K", "methods_and_checks": ["Our own mean-field simulations of thermal ALD on one face of the film, every 25 °C from 50 to 650 °C, with rate constants from plane-wave DFT: rev-vdW-DF2's structures and vibrations, and each functional's single points. Doses are 10 Pa of the precursor for 2 s and 100 Pa of each co-reactant for 10 s. optB88-vdW is close kin to rev-vdW-DF2, and RPBE has no dispersion, which can give a molecule a false barrier to landing. The model has only the film's own surface and buries free carbon only where a quantity says so, so it can miss the decomposition that ends a real window. It assumes that by-products never return, so that an uphill cycle can run, that a dose of Si or B limits itself, and that just one layer of a compound film can react in a cycle, and mixes freely. It also assumes that H and a co-reactant's own species don't crowd the precursor's, though in DFT's layers they do. Many windows rest on that, so a note gives rev-vdW-DF2's value with shared crowding where it differs. Each cycle has its own list of steps, whose choice can change a carbon-bearing precursor's growth hundreds of times, and decide whether there is any. A full layer can jam, since a step's products need their whole size in it, which can give a false lack of growth. Growth can be very sensitive to those sizes: making one residue 7% smaller cut one cycle's a hundredfold, and giving fragments that differ only in H their own sizes, in place of one, moved some onsets by over 200 K, in several functionals alike. Growth counts as the film's where it's near its composition, the precursor doesn't go on depositing with its residues, and no one foreign solid stays favoured, with over one atom a nm² of its foreign elements on the face, through all the doses (in unlimited growth, the precursor's) of the last cycle, or of most of the last ones where they swing. One usually is after some dose, so a real film may be impure. Growth doesn't count as self-limited where a longer dose of the precursor, or of a co-reactant with Al or Zn, was found to raise the deposit steeply, to several layers. All four functionals put every checked deposition from a halide, a carbonyl or RuO4 too far uphill, by about half of its enthalpy's mean size, so a lack of growth, or etching, may be false even where they agree. This model missed our pass mark against published processes (70% of each outcome right, and temperatures within 50 K, better than guessing their median and 75% in order). So did an earlier version, whose cases guided its changes. It ran at its own doses, on flat faces, and is fitted to no case, but wasn't built blind to any. Growth counted, self-limited or not, at any temperature that the paper tried, unless one foreign solid stayed favoured. The figures are rev-vdW-DF2's. Its new cases are too few for a pass. Of 6 processes that grew the metal, it grew it in 3, but all of those are just old cases with one more dose. In 6 that grew an oxide or a nitride, it grew no metal, but nothing else either. For 7 precursors, its temperatures of decomposition were a mean 219 K from the published ones (42% of the absolute temperature; +162 K with its sign), or 120 K (23%; +40 K) if their carbon can become graphite, against 85 K for guessing their median. Many of the published ones are only upper bounds, and one is disputed. On the old cases, which are no test of the changes, it grew the metal in 19 of the 24 that did (RPBE in 4, and rev-vdW-DF2 in 2 if every adsorbate crowds every other), and wrongly in 3 of the 11 that didn't. It was off by 78 K (16%; +58 K) in 18 lowest reported temperatures of growth, against 47 K for guessing, and by 267 K (50%; +255 K) in 8 of decomposition, or 126 K (24%; +37 K) with graphite, against 86 K. Temperatures outside 50 to 650 °C count as those ends, and without graphite 9 of the 15 precursors didn't decompose below 650 °C. Most of the processes that grew the metal burn the ligands of Ru, Rh or Ir, and none confirms the model's growth from a chloride, or of a silicide or an aluminide. The model also missed our pass mark on published processes for Co, Cu, Ni, Pt, W and four nitrides, with no silicide or aluminide among them. They were listed beforehand, but the model was then changed after runs on closely related cycles, and a few weren't calculated. In rev-vdW-DF2 it grew the metal in 13 of 15 that did (7 if every adsorbate crowds every other, and 4 in RPBE), though two of those were only a Cu precursor's own decomposition. The count stayed at 13 until more of nitrogen's steps were added, which made it 14, but that came after these results had been seen, so the gain is no test. It grew the metal in just 2 of 12 more that had been set aside as poorer tests. It grew a conducting nitride in 2 of 10 that did, and only from 450 °C. Of 28 that gave an oxide, another nitride or nothing, it wrongly grew the conductor in 11 (4 with that crowding), and nothing in 14. With O₂ or O₃ as the only co-reactant, all 12 processes of Co, Cu, Ni and W really gave oxides, but it gave the metal in 7. It was off by a mean 122 K (23% of the absolute temperature; +89 K with its sign) in 11 lowest reported temperatures of growth, most of all on the nitrides, against 79 K for guessing their median. In 11 temperatures of decomposition, many only bounds and none on Cu or Ni, it was off by 264 K (51%; +264 K), or 135 K (26%; +84 K) with graphite, against 66 K. Those figures count as 650 °C the 2 that didn't grow below that, and the 7 that didn't decompose (1 with graphite)."], "members": [{"member": "Ta((CH3)3CN)(N(CH3)2)3", "note": "No temperature can be given in RPBE. Any metal from the precursor by itself grows at this compound face's rates, though it would soon cover the face, so such growth may be false. The precursor's carbon has no sink in the model's main runs, so any that stays shuts the face, and limits the growth by assumption. A lack of deposition by the precursor alone, or a window's upper end, is therefore no sign that it's stable. In the other limit, if its carbon can also become graphite with no barrier, which may be too easy, the precursor alone first goes on depositing at 350 °C in rev-vdW-DF2. Only bare C atoms and chains become graphite, so any other fragments can jam the face, and delay that by over 100 K. Near or below the simulated amounts of H*, DFT's layers rebuild the face or react, so their saturation is unsure, and a real face may go on reacting.", "rev-vdW-DF2": 623.0, "r²SCAN+rVV10": 648.0, "optB88-vdW": 648.0}, {"member": "Ta(CH3)3Cl2", "note": "No temperature can be given in RPBE. Any metal from the precursor by itself grows at this compound face's rates, though it would soon cover the face, so such growth may be false. The precursor's carbon has no sink in the model's main runs, so any that stays shuts the face, and limits the growth by assumption. A lack of deposition by the precursor alone, or a window's upper end, is therefore no sign that it's stable. In the other limit, if its carbon can also become graphite with no barrier, which may be too easy, the precursor alone first goes on depositing at 350 °C in rev-vdW-DF2. Only bare C atoms and chains become graphite, so any other fragments can jam the face, and delay that by over 100 K.", "rev-vdW-DF2": 623.0, "r²SCAN+rVV10": 873.0, "optB88-vdW": 623.0}, {"member": "Ta(CH3O)5", "note": "No temperature can be given in rev-vdW-DF2, r²SCAN+rVV10, optB88-vdW and RPBE. The precursor's carbon has no sink in the model's main runs, so any that stays shuts the face, and limits the growth by assumption. A lack of deposition by the precursor alone, or a window's upper end, is therefore no sign that it's stable. In the other limit, if its carbon can also become graphite with no barrier, which may be too easy, the precursor alone still stops up to 650 °C in rev-vdW-DF2. Other residues, or fragments that don't reach bare C, can still shut the face, so that is no sign of stability either. Near or below the simulated amounts of H* and O*, DFT's layers rebuild the face or react, so their saturation is unsure, and a real face may go on reacting."}, {"member": "Ta(N(CH3)2)5", "note": "No temperature can be given in rev-vdW-DF2, r²SCAN+rVV10 and RPBE. Any metal from the precursor by itself grows at this compound face's rates, though it would soon cover the face, so such growth may be false. The precursor's carbon has no sink in the model's main runs, so any that stays shuts the face, and limits the growth by assumption. A lack of deposition by the precursor alone, or a window's upper end, is therefore no sign that it's stable. In the other limit, if its carbon can also become graphite with no barrier, which may be too easy, the precursor alone still stops up to 650 °C in rev-vdW-DF2. Other residues, or fragments that don't reach bare C, can still shut the face, so that is no sign of stability either. Near or below the simulated amounts of H*, DFT's layers rebuild the face or react, so their saturation is unsure, and a real face may go on reacting.", "optB88-vdW": 748.0}, {"member": "TaCp(CO)4", "note": "No temperature can be given in r²SCAN+rVV10 and RPBE. With shared crowding, 848 K. The precursor's carbon has no sink in the model's main runs, so any that stays shuts the face, and limits the growth by assumption. A lack of deposition by the precursor alone, or a window's upper end, is therefore no sign that it's stable. In the other limit, if its carbon can also become graphite with no barrier, which may be too easy, the precursor alone first goes on depositing at 550 °C in rev-vdW-DF2. Only bare C atoms and chains become graphite, so any other fragments can jam the face, and delay that by over 100 K. Near or below the simulated amounts of H*, DFT's layers rebuild the face or react, so their saturation is unsure, and a real face may go on reacting.", "rev-vdW-DF2": 823.0, "optB88-vdW": 798.0}], "agreement": {"margin": 25.0, "all methods": {"on_each_member's_sign": {"agree": 3, "disagree": 0}, "on_each_pair's_order": {"agree": 2, "disagree": 0, "too_close_to_tell": 1}}, "rev-vdW-DF2 against optB88-vdW": {"on_each_member's_sign": {"agree": 3, "disagree": 0}, "on_each_pair's_order": {"agree": 2, "disagree": 0, "too_close_to_tell": 1}, "mean_difference": 0.0, "mean_absolute_difference_as_percent_of_the_mean_size": 2.4, "mean_absolute_difference_in_changes_between_members_as_percent_of_their_mean_size": 28.6}, "r²SCAN+rVV10 against optB88-vdW": {"on_each_member's_sign": {"agree": 2, "disagree": 0}, "on_each_pair's_order": {"agree": 0, "disagree": 0, "too_close_to_tell": 1}, "mean_difference": 125.0, "mean_absolute_difference_as_percent_of_the_mean_size": 19.7, "mean_absolute_difference_in_changes_between_members_as_percent_of_their_mean_size": null}}}, {"quantity": "the width of the film's window of self-limited growth up to 400 °C, in K (25 for each temperature in it)", "methods_and_checks": ["Our own mean-field simulations of thermal ALD on one face of the film, every 25 °C from 50 to 650 °C, with rate constants from plane-wave DFT: rev-vdW-DF2's structures and vibrations, and each functional's single points. Doses are 10 Pa of the precursor for 2 s and 100 Pa of each co-reactant for 10 s. optB88-vdW is close kin to rev-vdW-DF2, and RPBE has no dispersion, which can give a molecule a false barrier to landing. The model has only the film's own surface and buries free carbon only where a quantity says so, so it can miss the decomposition that ends a real window. It assumes that by-products never return, so that an uphill cycle can run, that a dose of Si or B limits itself, and that just one layer of a compound film can react in a cycle, and mixes freely. It also assumes that H and a co-reactant's own species don't crowd the precursor's, though in DFT's layers they do. Many windows rest on that, so a note gives rev-vdW-DF2's value with shared crowding where it differs. Each cycle has its own list of steps, whose choice can change a carbon-bearing precursor's growth hundreds of times, and decide whether there is any. A full layer can jam, since a step's products need their whole size in it, which can give a false lack of growth. Growth can be very sensitive to those sizes: making one residue 7% smaller cut one cycle's a hundredfold, and giving fragments that differ only in H their own sizes, in place of one, moved some onsets by over 200 K, in several functionals alike. Growth counts as the film's where it's near its composition, the precursor doesn't go on depositing with its residues, and no one foreign solid stays favoured, with over one atom a nm² of its foreign elements on the face, through all the doses (in unlimited growth, the precursor's) of the last cycle, or of most of the last ones where they swing. One usually is after some dose, so a real film may be impure. Growth doesn't count as self-limited where a longer dose of the precursor, or of a co-reactant with Al or Zn, was found to raise the deposit steeply, to several layers. All four functionals put every checked deposition from a halide, a carbonyl or RuO4 too far uphill, by about half of its enthalpy's mean size, so a lack of growth, or etching, may be false even where they agree. This model missed our pass mark against published processes (70% of each outcome right, and temperatures within 50 K, better than guessing their median and 75% in order). So did an earlier version, whose cases guided its changes. It ran at its own doses, on flat faces, and is fitted to no case, but wasn't built blind to any. Growth counted, self-limited or not, at any temperature that the paper tried, unless one foreign solid stayed favoured. The figures are rev-vdW-DF2's. Its new cases are too few for a pass. Of 6 processes that grew the metal, it grew it in 3, but all of those are just old cases with one more dose. In 6 that grew an oxide or a nitride, it grew no metal, but nothing else either. For 7 precursors, its temperatures of decomposition were a mean 219 K from the published ones (42% of the absolute temperature; +162 K with its sign), or 120 K (23%; +40 K) if their carbon can become graphite, against 85 K for guessing their median. Many of the published ones are only upper bounds, and one is disputed. On the old cases, which are no test of the changes, it grew the metal in 19 of the 24 that did (RPBE in 4, and rev-vdW-DF2 in 2 if every adsorbate crowds every other), and wrongly in 3 of the 11 that didn't. It was off by 78 K (16%; +58 K) in 18 lowest reported temperatures of growth, against 47 K for guessing, and by 267 K (50%; +255 K) in 8 of decomposition, or 126 K (24%; +37 K) with graphite, against 86 K. Temperatures outside 50 to 650 °C count as those ends, and without graphite 9 of the 15 precursors didn't decompose below 650 °C. Most of the processes that grew the metal burn the ligands of Ru, Rh or Ir, and none confirms the model's growth from a chloride, or of a silicide or an aluminide. The model also missed our pass mark on published processes for Co, Cu, Ni, Pt, W and four nitrides, with no silicide or aluminide among them. They were listed beforehand, but the model was then changed after runs on closely related cycles, and a few weren't calculated. In rev-vdW-DF2 it grew the metal in 13 of 15 that did (7 if every adsorbate crowds every other, and 4 in RPBE), though two of those were only a Cu precursor's own decomposition. The count stayed at 13 until more of nitrogen's steps were added, which made it 14, but that came after these results had been seen, so the gain is no test. It grew the metal in just 2 of 12 more that had been set aside as poorer tests. It grew a conducting nitride in 2 of 10 that did, and only from 450 °C. Of 28 that gave an oxide, another nitride or nothing, it wrongly grew the conductor in 11 (4 with that crowding), and nothing in 14. With O₂ or O₃ as the only co-reactant, all 12 processes of Co, Cu, Ni and W really gave oxides, but it gave the metal in 7. It was off by a mean 122 K (23% of the absolute temperature; +89 K with its sign) in 11 lowest reported temperatures of growth, most of all on the nitrides, against 79 K for guessing their median. In 11 temperatures of decomposition, many only bounds and none on Cu or Ni, it was off by 264 K (51%; +264 K), or 135 K (26%; +84 K) with graphite, against 66 K. Those figures count as 650 °C the 2 that didn't grow below that, and the 7 that didn't decompose (1 with graphite)."], "members": [{"member": "Ta((CH3)3CN)(N(CH3)2)3", "note": "Any metal from the precursor by itself grows at this compound face's rates, though it would soon cover the face, so such growth may be false. The precursor's carbon has no sink in the model's main runs, so any that stays shuts the face, and limits the growth by assumption. A lack of deposition by the precursor alone, or a window's upper end, is therefore no sign that it's stable. In the other limit, if its carbon can also become graphite with no barrier, which may be too easy, the precursor alone first goes on depositing at 350 °C in rev-vdW-DF2. Only bare C atoms and chains become graphite, so any other fragments can jam the face, and delay that by over 100 K. No calculated solid limits how fast AlH3 can leave, so that volatility is assumed. Near or below the simulated amounts of H*, DFT's layers rebuild the face or react, so their saturation is unsure, and a real face may go on reacting.", "rev-vdW-DF2": 0.0, "r²SCAN+rVV10": 0.0, "optB88-vdW": 0.0, "RPBE": 0.0}, {"member": "Ta(CH3)3Cl2", "note": "Any metal from the precursor by itself grows at this compound face's rates, though it would soon cover the face, so such growth may be false. The precursor's carbon has no sink in the model's main runs, so any that stays shuts the face, and limits the growth by assumption. A lack of deposition by the precursor alone, or a window's upper end, is therefore no sign that it's stable. In the other limit, if its carbon can also become graphite with no barrier, which may be too easy, the precursor alone first goes on depositing at 350 °C in rev-vdW-DF2. Only bare C atoms and chains become graphite, so any other fragments can jam the face, and delay that by over 100 K. No calculated solid limits how fast AlHCl2, AlH2Cl and AlH3 can leave, so that volatility is assumed. In rev-vdW-DF2 at 250 to 400 °C a dose converts or removes nearly all of the main solid in the one layer within reach, so with a deeper reach it might go on.", "rev-vdW-DF2": 0.0, "r²SCAN+rVV10": 0.0, "optB88-vdW": 0.0, "RPBE": 0.0}, {"member": "Ta(CH3O)5", "note": "The precursor's carbon has no sink in the model's main runs, so any that stays shuts the face, and limits the growth by assumption. A lack of deposition by the precursor alone, or a window's upper end, is therefore no sign that it's stable. In the other limit, if its carbon can also become graphite with no barrier, which may be too easy, the precursor alone still stops up to 650 °C in rev-vdW-DF2. Other residues, or fragments that don't reach bare C, can still shut the face, so that is no sign of stability either. No calculated solid limits how fast AlH3 can leave, so that volatility is assumed. Near or below the simulated amounts of H* and O*, DFT's layers rebuild the face or react, so their saturation is unsure, and a real face may go on reacting.", "rev-vdW-DF2": 0.0, "r²SCAN+rVV10": 0.0, "optB88-vdW": 0.0, "RPBE": 0.0}, {"member": "Ta(N(CH3)2)5", "note": "Any metal from the precursor by itself grows at this compound face's rates, though it would soon cover the face, so such growth may be false. The precursor's carbon has no sink in the model's main runs, so any that stays shuts the face, and limits the growth by assumption. A lack of deposition by the precursor alone, or a window's upper end, is therefore no sign that it's stable. In the other limit, if its carbon can also become graphite with no barrier, which may be too easy, the precursor alone still stops up to 650 °C in rev-vdW-DF2. Other residues, or fragments that don't reach bare C, can still shut the face, so that is no sign of stability either. Near or below the simulated amounts of H*, DFT's layers rebuild the face or react, so their saturation is unsure, and a real face may go on reacting.", "rev-vdW-DF2": 0.0, "r²SCAN+rVV10": 0.0, "optB88-vdW": 0.0, "RPBE": 0.0}, {"member": "TaBr5", "note": "No calculated solid limits how fast AlH3, AlH2Br and AlHBr2 can leave, so that volatility is assumed. TaBr4 leaves as fast as its vapour pressure in the model allows at 125 to 175 °C in rev-vdW-DF2; 125 to 200 °C in r²SCAN+rVV10; 175 to 250 °C in optB88-vdW. That rate is an upper bound, and the pressure can be several powers of ten off, so any etching, onset or end of growth there is unsure. In rev-vdW-DF2 at 150 to 400 °C a dose converts or removes nearly all of the main solid in the one layer within reach, so with a deeper reach it might go on. Near or below the simulated amounts of Br* and H*, DFT's layers rebuild the face or react, so their saturation is unsure, and a real face may go on reacting.", "rev-vdW-DF2": 0.0, "r²SCAN+rVV10": 0.0, "optB88-vdW": 0.0, "RPBE": 0.0}, {"member": "TaCl5", "note": "No calculated solid limits how fast AlHCl2, AlH3 and AlH2Cl can leave, so that volatility is assumed. TaCl4 leaves as fast as its vapour pressure in the model allows at 125 to 150 °C in rev-vdW-DF2; 125 to 175 °C in r²SCAN+rVV10; 150 to 225 °C in optB88-vdW. That rate is an upper bound, and the pressure can be several powers of ten off, so any etching, onset or end of growth there is unsure. Whether the film grows up to 400 °C in rev-vdW-DF2 is reversed if a metal atom can join or leave the film with one halogen, as at a kink. In rev-vdW-DF2 at 150 to 400 °C a dose converts or removes nearly all of the main solid in the one layer within reach, so with a deeper reach it might go on. Near or below the simulated amounts of Cl* and H*, DFT's layers rebuild the face or react, so their saturation is unsure, and a real face may go on reacting.", "rev-vdW-DF2": 0.0, "r²SCAN+rVV10": 0.0, "optB88-vdW": 0.0, "RPBE": 0.0}, {"member": "TaCp(CO)4", "note": "The precursor's carbon has no sink in the model's main runs, so any that stays shuts the face, and limits the growth by assumption. A lack of deposition by the precursor alone, or a window's upper end, is therefore no sign that it's stable. In the other limit, if its carbon can also become graphite with no barrier, which may be too easy, the precursor alone first goes on depositing at 550 °C in rev-vdW-DF2. Only bare C atoms and chains become graphite, so any other fragments can jam the face, and delay that by over 100 K. Near or below the simulated amounts of H*, DFT's layers rebuild the face or react, so their saturation is unsure, and a real face may go on reacting.", "rev-vdW-DF2": 0.0, "r²SCAN+rVV10": 0.0, "optB88-vdW": 0.0, "RPBE": 0.0}, {"member": "TaF5", "note": "No calculated solid limits how fast AlHF2 can leave, so that volatility is assumed. AlF or AlF3 or TaF4 leaves as fast as its vapour pressure in the model allows at 275 to 475 °C in rev-vdW-DF2; 300 and 425 to 625 °C in r²SCAN+rVV10; 275 to 375 and 425 to 525 °C in optB88-vdW; 175 to 225 °C in RPBE. That rate is an upper bound, and the pressure can be several powers of ten off, so any etching, onset or end of growth there is unsure. At 275 °C in optB88-vdW the cycles don't settle, but swing, and their mean is given. Such swings need the model's uniform layer, and may not be real. In rev-vdW-DF2 at 175 to 225 and 350 to 400 °C a dose converts or removes nearly all of the main solid in the one layer within reach, so with a deeper reach it might go on.", "rev-vdW-DF2": 0.0, "r²SCAN+rVV10": 0.0, "optB88-vdW": 0.0, "RPBE": 0.0}, {"member": "TaI5", "note": "Any metal from the precursor by itself grows at this compound face's rates, though it would soon cover the face, so such growth may be false. No calculated solid limits how fast AlH3, AlH2I and AlHI2 can leave, so that volatility is assumed. TaI4 leaves as fast as its vapour pressure in the model allows at 150 to 225 °C in rev-vdW-DF2; 125 to 150 °C in r²SCAN+rVV10; 200 to 275 °C in optB88-vdW. That rate is an upper bound, and the pressure can be several powers of ten off, so any etching, onset or end of growth there is unsure. In rev-vdW-DF2 TaI5's dose is over 10,000 times its vapour pressure at 50 °C, so it would probably just condense there. The model doesn't let it, so any growth there may be false. Whether the film grows up to 400 °C in rev-vdW-DF2 is reversed if a metal atom can join or leave the film with one halogen, as at a kink. In rev-vdW-DF2 at 225 to 400 °C a dose converts or removes nearly all of the main solid in the one layer within reach, so with a deeper reach it might go on. Near or below the simulated amounts of H*, DFT's layers rebuild the face or react, so their saturation is unsure, and a real face may go on reacting.", "rev-vdW-DF2": 0.0, "r²SCAN+rVV10": 0.0, "optB88-vdW": 0.0, "RPBE": 0.0}], "agreement": {"margin": 25.0, "all methods but RPBE": {"on_each_member's_sign": {"agree": 0, "disagree": 0, "too_close_to_tell": 9}, "on_each_pair's_order": {"agree": 0, "disagree": 0, "too_close_to_tell": 36}}, "all methods": {"on_each_member's_sign": {"agree": 0, "disagree": 0, "too_close_to_tell": 9}, "on_each_pair's_order": {"agree": 0, "disagree": 0, "too_close_to_tell": 36}}, "r²SCAN+rVV10 against rev-vdW-DF2": {"on_each_member's_sign": {"agree": 0, "disagree": 0, "too_close_to_tell": 9}, "on_each_pair's_order": {"agree": 0, "disagree": 0, "too_close_to_tell": 36}, "mean_difference": 0.0, "mean_absolute_difference_as_percent_of_the_mean_size": null, "mean_absolute_difference_in_changes_between_members_as_percent_of_their_mean_size": null}, "optB88-vdW against rev-vdW-DF2": {"on_each_member's_sign": {"agree": 0, "disagree": 0, "too_close_to_tell": 9}, "on_each_pair's_order": {"agree": 0, "disagree": 0, "too_close_to_tell": 36}, "mean_difference": 0.0, "mean_absolute_difference_as_percent_of_the_mean_size": null, "mean_absolute_difference_in_changes_between_members_as_percent_of_their_mean_size": null}, "RPBE against rev-vdW-DF2": {"on_each_member's_sign": {"agree": 0, "disagree": 0, "too_close_to_tell": 9}, "on_each_pair's_order": {"agree": 0, "disagree": 0, "too_close_to_tell": 36}, "mean_difference": 0.0, "mean_absolute_difference_as_percent_of_the_mean_size": null, "mean_absolute_difference_in_changes_between_members_as_percent_of_their_mean_size": null}}}]}